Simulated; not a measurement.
{"property": "ideal tensile strength", "host": "Ru2Al3", "host_structure": "Os2Al3-type", "load": "tension along [1 1 0]", "series": ["Ideal strengths of Os2Al3-type Ru2Al3", "The ideal strength of Os2Al3-type crystals in tension along [1 1 0]"], "definition": "The crystal is stretched along [1 1 0], which is z, with its atoms and the other five stresses relaxed. The x axis is along [0 0 1]. The ideal strength is the first peak of the true stress against the engineering strain, along a path that keeps the cell's periodicity and the symmetry that the load leaves. It is an upper bound for a crystal with no defects, and real ones usually fail far below it.", "method": "r²SCAN, PBEsol and RPBE each relaxed the crystal and followed its own path, in VASP 6.6.1 (a patched build), in a cell of 5 atoms with 1,600 k-points and Methfessel–Paxton smearing of 0.2 eV. All values are from plane waves to 600 eV and the PAW datasets Ru_sv_GW and Al. Stresses were corrected for the basis's Pulay stress. An optimiser of ours relaxed whatever the load's symmetry leaves free, until what was left should change the stress by about 1% or 0.02 GPa, though a point, even the peak, can be some 6% high where the crystal is about to give way. The highest point was then nudged, within that symmetry, and relaxed again more tightly. A fall of under 2% or 0.12 GPa isn't counted as a peak. The peak is the highest calculated point, so its strain can be off by half a step, and its stress can be about 2% low. The runs had no spin, and at the highest stress a start from parallel moments found no lower state. r²SCAN's path was tested near its highest stress, and further back if it was unstable there. The test took the phonons by finite displacements (Phonopy), at the 4 wavevectors of a supercell of 20 atoms with 144 k-points, and long waves in every direction from the elastic constants under that stress. It misses instabilities at other wavevectors, and any that has healed by that strain. Wavevectors are in the conventional cell's reciprocal vectors. A long wave's stiffness isn't given where a phonon at Γ is imaginary. There is no spin–orbit coupling, zero-point motion or temperature.", "known_errors": "On the cases calculated so far, the main method missed its check against published measurements, most of them taken from abstracts or at second hand: the limit in tension should be at least the strength of the best whiskers, nanowires and sheets, and was 2.4 times that at the median of 31 axes. But it was over 10% below in 5, mostly fcc metals along [1 1 0], whose measurements are themselves doubtful. Over all, the order was right in 84% of the pairs whose measurements differ by over 30%. In a sample of cases, a finer k-mesh with less smearing moved most peaks by under 1%, but several metals' by up to 7%. Where a curve pauses, the mesh can also decide whether that pause counts as the first peak, and so change the value severalfold. Single points in a second code, our DFT code, on the same structures gave most peak stresses within 2%, and all over 1 GPa within 6%. A metal's first slope is less certain than its peak. ", "peak_stress_GPa": {"r2SCAN": 34.4, "PBEsol": 33.9, "RPBE": 29.3}, "agreement": "The methods span 5.1 GPa, or 16% of their mean size.", "strain_at_the_peak_percent": {"r2SCAN": 25.0, "PBEsol": 27.5, "RPBE": 25.0}, "how_the_path_ends": {"r2SCAN, PBEsol and RPBE": "The stress passes through a smooth peak."}, "earlier_instability": "In r²SCAN the path becomes unstable at about 9.8% strain and 23.9 GPa, which is 69% of its highest stress, by a soft phonon at q = (0, 0, 1). Beyond that the crystal would leave this path. It may fail there, or turn into a less symmetric form that carries more, which wasn't followed.", "peak_stress_over_modulus_under_this_load_r2SCAN": 0.107, "unstrained_crystal": {"space_group": "I4/mmm (139)", "conventional_cell_to_which_the_indices_refer": {"r2SCAN": {"a_ang": 3.076, "c_ang": 14.265}, "PBEsol": {"a_ang": 3.075, "c_ang": 14.252}, "RPBE": {"a_ang": 3.119, "c_ang": 14.439}}, "modulus_under_this_load_from_the_elastic_constants_r2SCAN_GPa": 322, "the_same_from_a_parabola_through_the_path's_first_three_points_r2SCAN_GPa": 323, "structure_r2SCAN": {"cell_ang": [[7.132, -2.175, 0.0], [7.132, 2.175, 0.0], [-7.132, 0.0, 2.175]], "atoms_ang": ["Ru 5.622 0.000 0.000", "Ru 8.643 0.000 0.000", "Al 0.000 0.000 0.000", "Al 2.768 0.000 0.000", "Al 11.497 0.000 0.000"]}}, "path_r2SCAN": {"columns": ["strain_percent", "stress_GPa", "energy_meV_per_atom", "volume_change_percent", "strain_along_x_percent", "strain_along_y_percent", "the_Ru–Al_bond_that_stretches_most_ang"], "rows": ["0.0 | 0.01 | 0.0 | 0.0 | 0.0 | 0.0 | 2.512", "1.0 | 3.17 | 1.3 | 0.5 | -0.3 | -0.2 | 2.529", "2.5 | 7.64 | 8.1 | 1.4 | -0.7 | -0.4 | 2.555", "5.0 | 14.3 | 30.9 | 2.9 | -1.3 | -0.8 | 2.6", "7.5 | 19.9 | 66.1 | 4.5 | -1.7 | -1.1 | 2.647", "10.0 | 24.3 | 111.3 | 6.1 | -2.0 | -1.6 | 2.695", "12.5 | 27.7 | 164.1 | 7.8 | -2.2 | -2.0 | 2.745", "15.0 | 30.3 | 222.6 | 9.7 | -2.4 | -2.4 | 2.796", "17.5 | 32.2 | 285.3 | 11.5 | -2.5 | -2.7 | 2.846", "20.0 | 33.4 | 350.8 | 13.4 | -2.5 | -3.0 | 2.897", "22.5 | 34.2 | 418.0 | 15.4 | -2.7 | -3.2 | 2.947", "25.0 | 34.4 | 486.0 | 17.3 | -2.8 | -3.4 | 2.997", "27.5 | 34.2 | 553.7 | 19.4 | -2.9 | -3.6 | 3.047", "30.0 | 33.6 | 620.6 | 21.3 | -3.0 | -3.8 | 3.097"]}, "tests_of_stability_r2SCAN": {"columns": ["strain_percent", "lowest_phonon", "stiffness_of_the_softest_long_wave_GPa"], "rows": ["7.5 | 1.22 THz at q = (0, 0, 1) | 40.7", "10.0 | 0.40i THz at q = (0, 0, 1) | 8.1", "12.5 | 1.05i THz at q = (0, 0, 1) | -16.2", "20.0 | 3.65i THz at q = (0.5, -0.5, 0) | –"]}, "path_PBEsol_strain_percent_and_stress_GPa": "0.0 0.0; 1.0 3.04; 2.5 7.35; 5.0 13.8; 7.5 19.1; 10.0 23.3; 12.5 26.7; 15.0 29.3; 17.5 31.2; 20.0 32.6; 22.5 33.5; 25.0 33.9; 27.5 33.9; 30.0 33.6; 32.5 33.0", "path_RPBE_strain_percent_and_stress_GPa": "0.0 -0.01; 1.0 2.7; 2.5 6.54; 5.0 12.2; 7.5 16.8; 10.0 20.4; 12.5 23.3; 15.0 25.5; 17.5 27.1; 20.0 28.3; 22.5 29.0; 25.0 29.3; 27.5 29.2; 30.0 28.8; 32.5 28.2", "at_the_highest_stress_r2SCAN": {"space_group": "Fmmm (69)", "stresses_xx_yy_zz_yz_xz_xy_GPa_tension_positive": [0.01, 0.02, 34.4, 0.0, 0.0, 0.0], "bonds_in_the_cell_with_their_lengths_unstrained_and_here_ang": ["4 Ru–Al: 2.51 to 3.00", "4 Ru–Al: 2.65 to 3.10", "2 Al–Al: 2.70 to 3.08", "2 Al–Al: 3.08 to 3.44", "2 Al–Al: 2.77 to 2.75", "1 Ru–Ru: 3.02 to 2.97", "4 Ru–Al: 2.51 to 2.45", "4 Ru–Al: 2.65 to 2.57", "2 Ru–Al: 2.85 to 2.70", "2 Al–Al: 2.70 to 2.55"], "structure": {"cell_ang": [[6.935, -2.1, 0.0], [6.935, 2.1, 0.0], [-6.935, 0.0, 2.719]], "atoms_ang": ["Ru 5.449 0.000 0.000", "Ru 8.420 0.000 0.000", "Al 0.000 0.000 0.000", "Al 2.747 0.000 0.000", "Al 11.122 0.000 0.000"]}}, "run_times": ["r²SCAN relaxation of the crystal, in VASP (5 atoms): 2,189 s on 32 vCPUs (AMD EPYC).", "r²SCAN relaxations along the path, in VASP, 2 runs (5 atoms): 1,319 to 1,468 s each on 32 vCPUs (AMD EPYC).", "r²SCAN single point at the peak, and a trial of moments, in VASP (5 atoms): 778 s on 32 vCPUs (AMD EPYC).", "r²SCAN phonons and stiffness of the unstrained crystal, in VASP (20 atoms): 3,780 s on 32 vCPUs (AMD EPYC).", "r²SCAN phonons and stiffness of the strained crystal, in VASP, 4 runs (20 atoms): 3,727 to 4,122 s each on 32 vCPUs (AMD EPYC, Intel Xeon).", "PBEsol relaxation of the crystal, in VASP (5 atoms): 140 s on 32 vCPUs (AMD EPYC).", "PBEsol relaxations along the path, in VASP (5 atoms): 1,107 s on 32 vCPUs (AMD EPYC).", "RPBE relaxation of the crystal, in VASP (5 atoms): 182 s on 32 vCPUs (AMD EPYC).", "RPBE relaxations along the path, in VASP, 2 runs (5 atoms): 353 to 1,205 s each on 32 vCPUs (AMD EPYC)."]}